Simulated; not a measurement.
{"series": "Adsorption of CO on bare silicides and aluminides, beyond DFT", "what_changes": "the compound", "about": "These values are gathered from the members' own records, and the series may have further members that aren't given here. A pair of members is compared in the methods that have both. The methods disagree on it if two put it in opposite orders, each by more than any stated margin, and it's otherwise too close to tell if one is within that margin. Signs are counted likewise. A percentage is null where the mean size is within the margin. Agreement between methods doesn't show that they're right.", "quantities": [{"quantity": "adsorption energy, in eV", "methods_and_checks": ["Plane-wave PAW DFT, with one adsorbate in a periodic slab's cell. A learned potential proposed the poses, r²SCAN+rVV10 relaxed the best, and the other functionals took its lowest structure, which they relaxed again on metals and left as it was elsewhere, so another form may be lower in them. Each value is for the lowest structure found in which the adsorbate stays whole, counted from the clean slab and the free adsorbate, and is negative for binding. A member that reacted in every start, or in effect in its lowest structure, is missing. Reactions weren't searched for and no barrier was calculated, so a member with no remark on a lower product may be only metastable too. Members can also differ in their cell, as each one's coverage shows, and unlike surfaces in their slab's thickness and in how fully they're ended. The methods beyond DFT are single points on r²SCAN+rVV10's structures. The RPA takes the whole slab and PBEsol's orbitals, and rSE adds renormalised single excitations. A CCSD(T)-corrected value is RPA+rSE's on the slab, or failing that r²SCAN+rVV10's, plus CCSD(T)'s difference from it on a capped cluster."], "members": [{"member": "bare C54-TiSi₂(001)", "note": "0.6 per nm²; O bonded to the surface's Ti at 1.96 Å; counted from a metastable form of the clean slab; in r²SCAN+rVV10 its class is unchecked against measurements; in RPA its class is unchecked against measurements", "RPA": -1.26, "r²SCAN+rVV10": -2.01, "rev-vdW-DF2": -1.91, "optB88-vdW": -1.89, "RPBE": -1.37}, {"member": "bare NiSi(010), in the setting Pnma, whose b is the shortest axis", "note": "0.9 per nm²; C bonded to the surface's Ni at 1.79 Å; counted from a metastable form of the clean slab; in r²SCAN+rVV10 its class is unchecked against measurements; in RPA its class is unchecked against measurements", "RPA": -0.85, "r²SCAN+rVV10": -1.46, "rev-vdW-DF2": -1.24, "vdW-DF2": -0.83, "RPBE": -1.01}], "agreement": {"margin": 0.05, "all methods": {"on_each_member's_sign": {"agree": 2, "disagree": 0}, "on_each_pair's_order": {"agree": 1, "disagree": 0}}, "r²SCAN+rVV10 against RPA": {"on_each_member's_sign": {"agree": 2, "disagree": 0}, "on_each_pair's_order": {"agree": 1, "disagree": 0}, "mean_difference": -0.68, "mean_absolute_difference_as_percent_of_the_mean_size": 64.5, "mean_absolute_difference_in_changes_between_members_as_percent_of_their_mean_size": 34.1}, "rev-vdW-DF2 against RPA": {"on_each_member's_sign": {"agree": 2, "disagree": 0}, "on_each_pair's_order": {"agree": 1, "disagree": 0}, "mean_difference": -0.52, "mean_absolute_difference_as_percent_of_the_mean_size": 49.3, "mean_absolute_difference_in_changes_between_members_as_percent_of_their_mean_size": 63.4}, "RPBE against RPA": {"on_each_member's_sign": {"agree": 2, "disagree": 0}, "on_each_pair's_order": {"agree": 1, "disagree": 0}, "mean_difference": -0.135, "mean_absolute_difference_as_percent_of_the_mean_size": 12.8, "mean_absolute_difference_in_changes_between_members_as_percent_of_their_mean_size": 12.2}}}]}